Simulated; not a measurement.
{"material": "P6₃mc BeO(0001)A on R-3 CaSnO₃(0001)", "family": "junctions of semiconductors and insulators", "design": {"substrate": "CaSnO3 R-3", "film": "BeO", "fit": 1}, "method": "One abrupt interface between two stoichiometric slabs in vacuum, at 0 K, with the film strained to the substrate. Indices are on the axes of each space group's standard setting. Each crystal was relaxed beforehand in r²SCAN+rVV10 in VASP. The learned potential PET-MAD ranked its faces and endings, and with D3 chose the arrangement, and but for magnetic metals and some other magnets set the film's thinning and inner displacements and each slab's far face, which DFT holds as they are. r²SCAN+rVV10 in our DFT code (PAW, 480 eV, dipole correction) relaxed up to 6 Å on each side of the interface, and the same atoms of each slab alone, for up to three pairs of endings. The values are those of the pair with the highest work of separation less the cost of its two cuts, which is the potential's less what the bare slabs gain in DFT. Band edges are those of the unstrained bulk crystals in HSE06, plus any spin–orbit shift from r²SCAN in VASP, lined up by the atoms' potentials in each slab's middle, and followed to the interface along any field there.", "check_against_measurements": {"summary": "The valence offsets were compared with published measurements on 103 pairs, whatever face was measured, and the conduction offsets on 40, many of them derived from measured gaps. They were 0.91 and 0.93 eV off (root mean square). Half of the valence offsets were within 0.38 eV, but 19 missed by over 1 eV, and the worst by 3.9 eV. Sorted afterwards, those with a face that is said to be made neutral by a partly filled plane, or with a warning of a field, did no better than predicting no change, and those with a gap of over 6 eV were about 1.2 eV off. The work and the dipole are unchecked. About a fifth of the library was added after this comparison: most of its magnets, ordered alloys and semimetals, every crystal of over 24 atoms, and those with Pr, Nd or a noble gas.", "properties": {"valence offset": {"bar": "missed, with a mean error in a change of 0.92 eV, against a bar of 0.35 and 1.76 for predicting no change", "least_change_taken_as_resolved": "0.95 eV"}, "conduction offset": {"bar": "missed, with a mean error in a change of 0.70 eV, against a bar of 0.35 and 1.42 for predicting no change", "least_change_taken_as_resolved": "0.95 eV"}}}, "known_limit": "Our DFT code often warns that a k-mesh, which is shifted off Γ, lacks the crystal's symmetry. For 107 bulk crystals with that warning, the HSE06 gaps were within 0.1 eV of VASP's. Its effect on the slabs is untested.", "warnings": ["Nothing tests how far the two crystals would react in time, or whether this interface could be grown. Other faces, endings or oxygen contents can give very different values."], "caution": "Some of these results are doubtful; see the notes after them.", "substrate": {"formula": "CaSnO3", "space_group": "R-3", "lattice_lengths_A": [5.504, 5.504, 15.254], "face": "(0001)", "cells_in_the_ending": 1, "outer_planes_before_relaxing": "Ca, O₃ at 0.9 Å, Sn at 1.9 Å, Sn at 2.3 Å", "on_the_relaxed_bare_face": "each element's outermost atom lies at a depth of 0.0 Å for Ca, 0.6 Å for O and 1.6 Å for Sn", "hse06_gap_eV": 4.8, "r2scan_rvv10_gap_without_spin_orbit_coupling_eV": 3.74, "spin_orbit_coupling_included": true, "bare_ionisation_energy_eV": 5.34, "bare_electron_affinity_eV": 0.54}, "film": {"formula": "BeO", "space_group": "P6_3mc", "lattice_lengths_A": [2.689, 2.689, 4.366], "face": "(0001)A", "cells_in_the_ending": 4, "outer_planes_before_relaxing": "Be₃, O₄ at 0.5 Å, Be₄ at 2.2 Å, O₄ at 2.7 Å", "on_the_relaxed_bare_face": "each element's outermost atom lies at a depth of 0.0 Å for Be and 0.1 Å for O", "note": "The lattice lengths are the unstrained crystal's, and the bare levels the strained film's.", "hse06_gap_eV": 9.59, "r2scan_rvv10_gap_without_spin_orbit_coupling_eV": 8.51, "spin_orbit_coupling_included": false, "bare_ionisation_energy_eV": 7.68, "bare_electron_affinity_eV": -1.92}, "fit": "4 cells of BeO(0001)A on 1 of CaSnO₃(0001), with [1-210] along [1-210], in 26.2 Å² and 112 atoms; the film is strained by +2.4% and +2.4% in the plane and −0.7% along its normal", "values": {"valence_offset_eV": 1.71, "conduction_offset_eV": 6.51, "work_of_separation_J_per_m2": 2.65, "shortest_distance_across_A": 1.82, "interface_dipole_eV": 4.05, "alignment": "staggered (type II), with the lower conduction edge in CaSnO₃ and the higher valence edge in BeO"}, "standard_errors": {"valence_offset_eV": 0.25, "conduction_offset_eV": 0.25, "interface_dipole_eV": 0.25}, "definitions": {"valence_offset_eV": "The film's valence edge less the substrate's.", "conduction_offset_eV": "The film's conduction edge less the substrate's.", "work_of_separation_J_per_m2": "The energy to part the interface into two relaxed slabs, with the film still strained.", "shortest_distance_across_A": "The shortest distance between an atom of the substrate and one of the film.", "interface_dipole_eV": "How far joining raises the film's levels against the substrate's, from where a common vacuum level puts them.", "standard_errors": "Rough allowances for tied endings, a field in a slab, charge in r²SCAN's bands or a semimetal's gap on the k-mesh. They aren't statistical, and leave out the method's own error."}, "search": ["the learned potential PET-MAD, with D3's dispersion, relaxed 32 placings of 2 pairs of endings, and has a work of separation of 2.77 J/m² for this one", "CaSnO₃ ends, before relaxing and in one cell of its face, in Ca, O₃ at 0.9 Å, Sn at 1.9 Å, Sn at 2.3 Å", "BeO(0001)A is made neutral by a partly filled outer plane, and ends, before relaxing and in 4 cells of its face, in Be₃, O₄ at 0.5 Å, Be₄ at 2.2 Å, O₄ at 2.7 Å"], "other_endings": [], "bonding": "shortest distance across 1.82 Å (Be–O, the film's atom first); contacts within 1.17 times their covalent radii and 0.7 Å of both atoms' shortest: Be–O 11.4 per nm² at 1.82 Å, O–Ca 11.4 per nm² at 2.22 Å", "structure": {"cell_A": [[5.504, 0.0, 0.0], [-2.752, 4.766, 0.0], [0.0, 0.0, 51.84]], "symbols": "Ca O O O Sn Sn O O O Ca Ca O O O Sn Sn O O O Ca Ca O O O Sn Sn O O O Ca Ca O O O Sn Sn O O O Ca Be O O O O Be Be Be Be O O O O Be Be Be Be O O O O Be Be Be Be O O O O Be Be Be Be O O O O Be Be Be Be O O O O Be Be Be Be O O O O Be Be Be Be O O O O Be Be Be Be O O O O Be Be Be", "substrate_atoms": 40, "positions_from_the_learned_potential_A": [[-2.75, 4.77, 6.72], [1.07, 1.77, 7.39], [3.43, 0.04, 7.39], [3.75, 2.96, 7.39], [0.0, 3.18, 8.41], [2.75, 1.59, 8.63], [1.66, 3.0, 9.7], [-0.67, 4.7, 9.7], [-0.98, 1.83, 9.7], [-2.75, 4.76, 10.65], [-0.0, 3.18, 11.53], [3.88, 0.17, 12.47], [3.42, 3.27, 12.47], [0.96, 1.32, 12.47], [2.75, 1.59, 13.44], [0.0, 0.0, 13.82], [4.38, 1.42, 14.79], [2.09, 3.08, 14.79], [1.79, 0.26, 14.79], [-0.0, 3.18, 15.73], [2.75, 1.59, 16.61], [-1.63, 3.35, 17.55], [0.67, 1.68, 17.55], [0.96, 4.5, 17.55], [2.75, 4.77, 18.52], [0.0, 3.18, 18.9], [-1.12, 4.6, 19.88], [-0.67, 1.5, 19.88], [1.79, 3.44, 19.88], [2.75, 1.59, 20.79], [5.5, 0.0, 21.68], [1.09, 1.76, 22.65], [3.44, 0.07, 22.65], [3.72, 2.95, 22.65], [-0.0, 3.18, 23.73], [2.75, 1.59, 23.92], [1.58, 2.83, 25.03], [-0.49, 4.72, 25.03], [-1.09, 1.99, 25.03], [5.5, 0.0, 25.79], [2.75, 1.61, 45.12], [1.47, 0.87, 44.58], [2.75, 3.08, 44.58], [-0.0, 3.19, 44.42], [4.03, 0.86, 44.59], [-0.0, 0.01, 44.19], [1.27, 2.45, 43.95], [-1.28, 2.45, 43.95], [-0.01, 4.66, 43.95], [-0.0, 0.01, 42.47], [1.37, 2.39, 42.34], [-1.38, 2.4, 42.33], [2.75, 0.01, 42.33], [1.37, 0.8, 41.85], [2.75, 3.19, 41.85], [-0.0, 3.19, 41.82], [4.13, 0.81, 41.85], [1.37, 0.8, 40.2], [2.75, 3.19, 40.2], [-0.0, 3.19, 40.2], [4.12, 0.8, 40.2], [5.5, 0.01, 39.69], [1.37, 2.39, 39.69], [4.12, 2.39, 39.69], [2.75, 0.01, 39.69], [5.5, 0.01, 38.03], [1.37, 2.39, 38.03], [4.12, 2.39, 38.03], [2.75, 0.01, 38.03], [1.37, 0.8, 37.52], [2.75, 3.19, 37.52], [-0.01, 3.19, 37.52], [4.12, 0.8, 37.52], [1.37, 0.8, 35.87], [2.75, 3.19, 35.87], [-0.0, 3.19, 35.87], [4.12, 0.8, 35.87], [5.5, 0.01, 35.35], [1.37, 2.39, 35.35], [4.12, 2.39, 35.35], [2.75, 0.01, 35.35], [5.5, 0.01, 33.7], [1.37, 2.39, 33.7], [4.12, 2.39, 33.7], [2.75, 0.01, 33.7], [1.37, 0.8, 33.18], [2.75, 3.19, 33.18], [-0.01, 3.19, 33.18], [4.12, 0.8, 33.18], [1.37, 0.8, 31.53], [2.75, 3.19, 31.53], [-0.0, 3.19, 31.53], [4.12, 0.8, 31.53], [5.5, 0.01, 31.01], [1.37, 2.39, 31.01], [4.12, 2.39, 31.01], [2.75, 0.01, 31.01], [-0.0, 0.01, 29.37], [1.37, 2.41, 29.38], [-1.37, 2.38, 29.38], [2.73, 0.0, 29.38], [1.35, 0.82, 28.83], [2.78, 3.19, 28.83], [-0.01, 3.18, 28.88], [4.11, 0.77, 28.83], [1.42, 0.92, 27.22], [2.83, 3.09, 27.23], [-0.0, 3.18, 27.21], [4.0, 0.78, 27.23], [1.43, 2.45, 26.79], [4.15, 2.3, 26.79], [2.66, 0.03, 26.78]], "relaxed_positions_A": [[-2.75, 4.77, 6.72], [1.07, 1.77, 7.39], [3.43, 0.04, 7.39], [3.75, 2.96, 7.39], [0.0, 3.18, 8.41], [2.75, 1.59, 8.63], [1.66, 3.0, 9.7], [-0.67, 4.7, 9.7], [-0.98, 1.83, 9.7], [-2.75, 4.76, 10.65], [0.0, 3.18, 11.53], [3.88, 0.17, 12.47], [3.42, 3.27, 12.47], [0.96, 1.32, 12.47], [2.75, 1.59, 13.44], [0.0, 0.0, 13.82], [4.38, 1.42, 14.79], [2.09, 3.08, 14.79], [1.79, 0.26, 14.79], [0.0, 3.18, 15.73], [2.75, 1.59, 16.61], [-1.63, 3.35, 17.55], [0.67, 1.68, 17.55], [0.96, 4.5, 17.55], [2.75, 4.77, 18.52], [0.0, 3.18, 18.9], [-1.12, 4.6, 19.88], [-0.67, 1.5, 19.88], [1.79, 3.44, 19.88], [2.75, 1.59, 20.81], [5.5, 0.0, 21.68], [1.09, 1.75, 22.65], [3.44, 0.07, 22.65], [3.72, 2.95, 22.65], [-0.0, 3.18, 23.73], [2.75, 1.59, 23.93], [1.58, 2.83, 25.03], [-0.49, 4.72, 25.03], [-1.09, 1.99, 25.03], [5.5, 0.0, 25.78], [2.75, 1.6, 45.13], [1.47, 0.86, 44.59], [2.75, 3.08, 44.59], [-0.0, 3.18, 44.44], [4.03, 0.85, 44.6], [-0.0, 0.01, 44.2], [1.27, 2.45, 43.96], [-1.28, 2.45, 43.96], [-0.0, 4.66, 43.96], [-0.0, 0.01, 42.48], [1.37, 2.38, 42.35], [-1.38, 2.39, 42.34], [2.75, 0.01, 42.35], [1.37, 0.8, 41.86], [2.75, 3.19, 41.86], [-0.0, 3.18, 41.83], [4.13, 0.8, 41.87], [1.37, 0.8, 40.21], [2.75, 3.18, 40.21], [-0.0, 3.18, 40.21], [4.12, 0.8, 40.21], [5.5, 0.0, 39.7], [1.37, 2.39, 39.7], [4.12, 2.39, 39.7], [2.75, 0.0, 39.7], [5.5, 0.0, 38.05], [1.37, 2.39, 38.05], [4.12, 2.39, 38.05], [2.75, 0.0, 38.05], [1.37, 0.8, 37.53], [2.75, 3.18, 37.53], [-0.0, 3.18, 37.53], [4.12, 0.8, 37.53], [1.37, 0.8, 35.88], [2.75, 3.18, 35.88], [-0.0, 3.18, 35.88], [4.12, 0.8, 35.88], [5.5, 0.0, 35.36], [1.37, 2.39, 35.36], [4.12, 2.39, 35.36], [2.75, 0.0, 35.36], [5.5, 0.0, 33.71], [1.37, 2.39, 33.71], [4.12, 2.39, 33.71], [2.75, 0.0, 33.71], [1.37, 0.8, 33.19], [2.75, 3.18, 33.19], [-0.0, 3.18, 33.19], [4.12, 0.8, 33.19], [1.37, 0.8, 31.54], [2.75, 3.18, 31.54], [-0.0, 3.18, 31.54], [4.12, 0.8, 31.54], [5.5, 0.0, 31.02], [1.37, 2.39, 31.02], [4.12, 2.39, 31.02], [2.75, 0.0, 31.02], [-0.0, 0.0, 29.38], [1.38, 2.4, 29.39], [-1.37, 2.38, 29.39], [2.73, -0.0, 29.39], [1.35, 0.82, 28.84], [2.78, 3.19, 28.84], [-0.0, 3.18, 28.89], [4.12, 0.77, 28.84], [1.41, 0.91, 27.23], [2.83, 3.09, 27.23], [-0.0, 3.18, 27.22], [4.01, 0.78, 27.23], [1.43, 2.45, 26.8], [4.15, 2.3, 26.8], [2.66, 0.02, 26.8]], "largest_force_eV_per_A": 0.057}, "notes_on_the_results": {"warnings": ["The slab of BeO carries a field, by which its levels are put 1.68 eV higher at the interface than in its middle. The values are less sure for that.", "Alone, the slab of BeO has states deep in its gap, as a face that isn't fully reconstructed does. Its bare levels, the dipole and the work may therefore be far from a real surface's, and so may the line-up where the crystals hardly bond."]}, "run_times": ["structure search with the learned potential PET-MAD and D3 (112 atoms): 489 s on 16 vCPUs (AMD EPYC).", "r²SCAN+rVV10 potentials and edges of a bulk crystal in our DFT code, 2 runs (4 to 10 atoms): 3 to 6 s each on 16 vCPUs (AMD EPYC).", "HSE06 band edges of a bulk crystal in our DFT code, 2 runs (4 to 10 atoms): 4 to 25 s each on 16 vCPUs (AMD EPYC, Intel Xeon).", "r²SCAN+rVV10 relaxation of a slab in our DFT code, 3 runs (40 to 112 atoms): 50 to 291 s each on 16 vCPUs (AMD EPYC).", "r²SCAN+rVV10 single point of a slab in our DFT code, 3 runs (40 to 112 atoms): 23 to 152 s each on 16 vCPUs (AMD EPYC, Intel Xeon)."]}